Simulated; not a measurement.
{"property": "segregation of a dopant, solute or vacancy to a planar fault", "host": "Al3Sc", "host_structure": "L1₂", "fault": "antiphase boundary on (1 1 1), with a shift of 1/2[1 -1 0]", "guest": "W on a site of Al", "series": ["Guests on sites of Al at the antiphase boundary on (1 1 1), with a shift of 1/2[1 -1 0] in L1₂ Al3Sc"], "definition": "A segregation energy is that of the cell with the guest at a site, less that with it at the reference, 10.6 Å from the fault's middle. A negative one means that the fault binds the guest.", "method": "r²SCAN in VASP 6.6.1, with plane waves and PAW, in a fixed periodic cell of 120 sites, in which the faults lie 24 Å apart and the guest 10.0 Å from its images. The learned potential PET-MAD, which knows no charge, relaxed 15 starts, with the guest or its neighbours pushed off each site. r²SCAN relaxed every atom, from each ideal site, with no shake to break a start's symmetry. It took the PAW files Sc_sv, Al and W_sv_GW, and our own optimiser moved the atoms. Any Bader charges are critic2's, on VASP's grid, and any moments are within the PAW spheres. The plane waves had a cutoff of 400 eV, with Gaussian smearing of 0.2 eV, and energies are taken to zero width. It was relaxed on 3×3×1 k-points, and its energy is on 7×7×2. Each final structure was run with and without spin, on the coarser mesh, and the lower state kept. PBEsol and RPBE repeated the main sites as single points on r²SCAN's structures, at 400 and 400 eV. The structures were scaled by 0.997 for PBEsol and 1.012 for RPBE, which brings the pure host to that functional's own volume. There is no spin–orbit coupling, and no vibration or temperature. Neighbours are listed out to 3.52 Å, or to 1.22 times the nearest one's distance if that is more. The clean fault's and the perfect crystal's values are from smaller cells, with their own meshes and cutoffs.", "known_errors": "These segregation energies haven't been checked against measurements. Wider or longer cells, or denser k-meshes, moved the energies of ten substitutional solutes in nonmagnetic elemental metals by 0.005 eV (5%) on average, and at most by 0.02. Larger cells weren't tried in compounds. A search with three times the starts and no symmetry changed one of 13 cases drawn at random, none of them an interstitial, by over 0.01 eV. That was Ni in TiN, by 0.06, which can leave its site in several directions. A metal's expansion is an estimate, corrected by the finer mesh's stress and a guessed stiffness, and can differ by 0.05 Å from its relaxed structure's. Any checks and tests that are quoted were made in another program, our DFT code, on like cells. On six nonmagnetic solutes in metals, the two programs' segregation energies differed on average by 0.005 eV (6%) in r²SCAN, and 0.006 (9%) in PBEsol and RPBE.", "segregation_energy_on_the_site_nearest_the_fault's_middle_eV": {"r2SCAN": -0.049, "PBEsol": -0.044, "RPBE": -0.016}, "agreement": "The methods agree on the sign. They span 0.033, or 91% of their mean size.", "lowest_site_near_the_fault": {"height_ang": -1.1, "segregation_energy_eV": {"r2SCAN": -1.02, "PBEsol": -0.913, "RPBE": -0.83}}, "sites": [{"height_ang": -1.05, "segregation_energy_eV": {"r2SCAN": -0.049, "PBEsol": -0.044, "RPBE": -0.016}, "r2SCAN": {"without_the_guest": {"neighbours_ang": "1 Al at 2.795, 2 Al at 2.882, 1 Sc at 2.892, 2 Al at 2.897, 1 Sc at 2.900, 1 Al at 2.917, 1 Al at 2.965, 1 Sc at 2.984, 1 Al at 2.989, 1 Sc at 3.034"}, "neighbours_ang": "1 Al at 2.772, 1 Al at 2.778, 1 Al at 2.789, 2 Al at 2.804, 1 Al at 2.839, 1 Al at 2.869, 1 Al at 2.874, 1 Sc at 2.874, 1 Sc at 2.914, 1 Sc at 2.960, 1 Sc at 2.983", "move_off_the_site_ang": 0.06, "bader_charge_e": -2.3, "segregation_on_the_coarser_mesh_eV": -0.09}}, {"height_ang": -1.1, "segregation_energy_eV": {"r2SCAN": -1.02, "PBEsol": -0.913, "RPBE": -0.83}, "r2SCAN": {"without_the_guest": {"neighbours_ang": "1 Al at 2.862, 2 Al at 2.881, 2 Sc at 2.893, 2 Al at 2.898, 2 Al at 2.917, 1 Sc at 2.929, 2 Al at 2.946"}, "neighbours_ang": "1 Al at 2.676, 2 Al at 2.711, 2 Al at 2.820, 2 Al at 2.828, 2 Sc at 2.944, 2 Al at 3.049, 1 Sc at 3.087", "move_off_the_site_ang": 0.28, "bader_charge_e": -2.5, "segregation_on_the_coarser_mesh_eV": -1.066}}, {"height_ang": -3.53, "segregation_energy_eV": {"r2SCAN": 0.125}, "r2SCAN": {"without_the_guest": {"neighbours_ang": "1 Sc at 2.831, 1 Al at 2.870, 1 Al at 2.880, 3 Sc at 2.888, 2 Al at 2.897, 1 Al at 2.904, 1 Al at 2.909, 1 Al at 2.946, 1 Al at 2.965"}, "neighbours_ang": "1 Al at 2.777, 1 Al at 2.789, 3 Al at 2.803, 2 Al at 2.812, 1 Sc at 2.840, 1 Al at 2.868, 2 Sc at 2.910, 1 Sc at 2.928", "move_off_the_site_ang": 0.03, "bader_charge_e": -2.0, "segregation_on_the_coarser_mesh_eV": 0.115}}, {"height_ang": -10.62, "role": "the reference", "stands_at_eV": 0.0, "r2SCAN": {"without_the_guest": {"neighbours_ang": "1 Sc at 2.883, 5 Al at 2.890, 3 Sc at 2.890, 3 Al at 2.895"}, "neighbours_ang": "4 Al at 2.790, 3 Al at 2.797, 1 Al at 2.803, 1 Sc at 2.907, 1 Sc at 2.916, 2 Sc at 2.925", "move_off_the_site_ang": 0.0, "bader_charge_e": -2.1}}, {"height_ang": -10.62, "segregation_energy_eV": {"r2SCAN": 0.01}, "r2SCAN": {"without_the_guest": {"neighbours_ang": "1 Sc at 2.883, 4 Al at 2.889, 3 Sc at 2.889, 4 Al at 2.894"}, "neighbours_ang": "4 Al at 2.791, 4 Al at 2.798, 1 Sc at 2.905, 1 Sc at 2.913, 2 Sc at 2.922", "move_off_the_site_ang": 0.0, "bader_charge_e": -2.1, "segregation_on_the_coarser_mesh_eV": -0.012}}], "relaxation_volume_at_the_reference_from_the_cell's_pressure_r2SCAN_ang3": 1.7, "clean_fault_r2SCAN": {"energy_mJ_per_m2": 604, "expansion_along_the_normal_ang": 0.19, "volume_for_each_site_ang3": 17.21}, "perfect_crystal_r2SCAN": {"space_group": "Pm-3m (221)", "unstrained_cell_to_which_the_indices_refer": {"a_ang": 4.086, "b_ang": 4.086, "c_ang": 4.086, "alpha": 90.0, "beta": 90.0, "gamma": 90.0}, "bulk_modulus_at_fixed_shape_and_sites_GPa": 94}, "structures_r2SCAN": {"about": "The atoms are those nearest the guest, in Å from it, with z along the fault's normal.", "cell_ang": [[8.668, -5.004, 0.0], [0.0, 10.009, 0.0], [-1.323, -0.764, 23.809]], "at_a_height_of_-1.05_ang": ["W 0.000 0.000 0.000", "Al 2.770 -0.070 -0.103", "Al -1.348 -0.860 2.271", "Al 1.438 -0.870 2.226", "Al -2.804 -0.021 -0.017", "Al -1.418 2.420 0.006", "Al 1.424 -2.456 -0.012", "Al 0.056 -1.650 -2.346", "Al 1.412 0.734 -2.393", "Sc 1.452 2.474 -0.174", "Sc -1.435 -2.533 -0.134", "Sc -1.461 0.800 -2.447", "Sc 0.056 1.651 2.484", "Al -2.840 1.688 2.325", "Al 0.077 -3.369 2.345", "Al 2.957 1.661 2.320", "Al -0.017 3.306 -2.464", "Al 2.886 -1.728 -2.463", "Al -2.906 -1.723 -2.450", "Al -4.224 -0.857 2.357", "Al -1.396 4.150 2.329", "Al 0.019 4.985 -0.003", "Al 2.892 3.263 -2.464", "Al -2.869 3.305 -2.442", "Sc 4.331 -2.539 -0.187", "Al -1.367 0.801 4.773", "Sc 4.338 0.771 -2.450", "Al 0.018 1.608 -4.805", "Al 1.546 0.808 4.760", "Sc -2.826 -3.370 2.533"], "at_the_reference": ["W 0.000 0.000 0.000", "Al -1.408 2.407 0.024", "Al 1.410 -2.408 -0.023", "Al -2.789 0.014 0.027", "Al 2.791 -0.017 -0.023", "Al 0.037 -1.620 -2.278", "Al 1.421 0.775 -2.281", "Al -0.032 1.618 2.283", "Al -1.421 -0.784 2.286", "Sc 1.452 -0.841 2.374", "Sc -1.453 0.836 -2.385", "Sc 1.463 2.531 -0.001", "Sc -1.461 -2.534 -0.001", "Al 0.008 3.336 -2.367", "Al -2.886 -1.679 -2.367", "Al 2.883 1.677 2.375", "Al -0.012 -3.341 2.375", "Al 2.905 -1.677 -2.369", "Al -2.906 1.675 2.375", "Al -2.876 3.333 -2.351", "Al 2.890 3.310 -2.376", "Al -2.886 -3.313 2.378", "Al 2.880 -3.335 2.354", "Al 1.426 0.850 4.716", "Al -0.016 -1.656 4.721", "Al 0.001 5.003 0.002", "Sc -4.333 2.501 -0.001", "Al -4.332 -2.503 0.001", "Al 0.024 1.656 -4.721", "Al -1.423 -0.849 -4.724"]}, "run_times": ["r²SCAN relaxation of the perfect crystal, in VASP (4 atoms): 449 s on 16 vCPUs (AMD EPYC).", "a search of a boundary's structures on the learned potential PET-MAD (40 atoms): 44 s on 16 vCPUs (AMD EPYC).", "r²SCAN relaxation of a fault, with single points of it and of the perfect crystal, in VASP (40 atoms): 6,712 s on 32 vCPUs (AMD EPYC).", "a search of a guest's sites and forms on the learned potential PET-MAD (120 atoms): 47 s on 16 vCPUs (Intel Xeon).", "r²SCAN runs of the wide cell without a guest, in VASP, 2 runs (120 atoms): 8,028 to 8,049 s each on 32 vCPUs (AMD EPYC).", "r²SCAN relaxation and single point of a guest at one site, in VASP, 5 runs (120 atoms): 6,263 to 18,411 s each on 32 vCPUs (AMD EPYC).", "PBEsol search for the perfect crystal's volume, in VASP (4 atoms): 79 s on 16 vCPUs (AMD EPYC).", "PBEsol single points on r²SCAN's structures, in VASP, 3 runs (120 atoms): 3,772 to 5,395 s each on 32 vCPUs (AMD EPYC, Intel Xeon).", "RPBE search for the perfect crystal's volume, in VASP (4 atoms): 104 s on 16 vCPUs (AMD EPYC).", "RPBE single points on r²SCAN's structures, in VASP, 3 runs (120 atoms): 4,466 to 12,018 s each on 32 vCPUs (AMD EPYC)."]}